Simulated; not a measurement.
{"series": "Diffusion of N as an interstitial, or on a site beside an interstitial Si atom, at charge 0, along grain boundaries of Si (diamond)", "what_changes": "the boundary", "about": "These values are gathered from the members' own records, and the series may have further members that aren't given here. A pair of members is compared in the methods that have both. The methods disagree on it if two put it in opposite orders, each by more than any stated margin, and it's otherwise too close to tell if one is within that margin. Signs are counted likewise. A percentage is null where the mean size is within the margin. Agreement between methods doesn't show that they're right.", "quantities": [{"quantity": "migration barrier in the easiest direction, in eV", "methods_and_checks": ["r²SCAN forms and saddles in the DFT code, from a learned potential's search, with the other methods as single points on those structures, scaled to their own lattices. They're at 0 K, with one defect in a small periodic cell. Each migration barrier counts from the lowest state in its own cell, so a boundary that binds the mover can have a higher one than the crystal and still carry more. A migration barrier leaves out the cost of forming the defect. A charged cell has no correction for its images. DD-PBE0 is a dielectric-dependent hybrid, whose share of exact exchange, 0.085, is one over r²SCAN's electronic permittivity of the host. Too few measurements could be compared to pass or fail our migration barriers in semiconductors. The mean error of r²SCAN was 1.39 eV for 5 activation energies of guests in polycrystalline Si, two of them of one guest (51% of their size, with 4 of ours too low). A dopant's measured one includes the cost of forming the defect that carries it, which a migration barrier doesn't. Counted instead from the dopant on its site, as we did only afterwards, As's two values are 30 and 33% too low."], "members": [{"member": "Σ3 (111)[1-10] symmetric tilt boundary", "r²SCAN": 0.7, "HSE06": 0.79, "DD-PBE0": 0.68, "PBEsol": 0.65}, {"member": "Σ9 (221)[1-10] symmetric tilt boundary", "r²SCAN": 0.93, "HSE06": 1.02, "DD-PBE0": 0.9, "PBEsol": 0.89}, {"member": "Σ5 (310)[001] symmetric tilt boundary", "r²SCAN": 1.46, "HSE06": 1.56, "DD-PBE0": 1.4, "PBEsol": 1.36}, {"member": "Σ5 (210)[001] symmetric tilt boundary", "r²SCAN": 1.53, "HSE06": 1.63, "DD-PBE0": 1.48, "PBEsol": 1.41}, {"member": "Σ3 (112)[1-10] symmetric tilt boundary", "r²SCAN": 1.06, "HSE06": 1.17, "DD-PBE0": 1.04, "PBEsol": 1.0}], "agreement": {"margin": 0.05, "all methods": {"on_each_member's_sign": {"agree": 5, "disagree": 0}, "on_each_pair's_order": {"agree": 9, "disagree": 0, "too_close_to_tell": 1}}, "HSE06 against r²SCAN": {"on_each_member's_sign": {"agree": 5, "disagree": 0}, "on_each_pair's_order": {"agree": 10, "disagree": 0}, "mean_difference": 0.098, "mean_absolute_difference_as_percent_of_the_mean_size": 8.6, "mean_absolute_difference_in_changes_between_members_as_percent_of_their_mean_size": 2.3}, "DD-PBE0 against r²SCAN": {"on_each_member's_sign": {"agree": 5, "disagree": 0}, "on_each_pair's_order": {"agree": 10, "disagree": 0}, "mean_difference": -0.036, "mean_absolute_difference_as_percent_of_the_mean_size": 3.2, "mean_absolute_difference_in_changes_between_members_as_percent_of_their_mean_size": 5.0}, "PBEsol against r²SCAN": {"on_each_member's_sign": {"agree": 5, "disagree": 0}, "on_each_pair's_order": {"agree": 9, "disagree": 0, "too_close_to_tell": 1}, "mean_difference": -0.074, "mean_absolute_difference_as_percent_of_the_mean_size": 6.5, "mean_absolute_difference_in_changes_between_members_as_percent_of_their_mean_size": 9.6}}}, {"quantity": "segregation energy of the lowest state, in eV (negative where it's bound)", "methods_and_checks": ["r²SCAN forms and saddles in the DFT code, from a learned potential's search, with the other methods as single points on those structures, scaled to their own lattices. They're at 0 K, with one defect in a small periodic cell. Each migration barrier counts from the lowest state in its own cell, so a boundary that binds the mover can have a higher one than the crystal and still carry more. A migration barrier leaves out the cost of forming the defect. A charged cell has no correction for its images. DD-PBE0 is a dielectric-dependent hybrid, whose share of exact exchange, 0.085, is one over r²SCAN's electronic permittivity of the host. Too few measurements could be compared to pass or fail our migration barriers in semiconductors. The mean error of r²SCAN was 1.39 eV for 5 activation energies of guests in polycrystalline Si, two of them of one guest (51% of their size, with 4 of ours too low). A dopant's measured one includes the cost of forming the defect that carries it, which a migration barrier doesn't. Counted instead from the dopant on its site, as we did only afterwards, As's two values are 30 and 33% too low."], "members": [{"member": "Σ3 (111)[1-10] symmetric tilt boundary", "r²SCAN": -0.05, "HSE06": -0.07, "DD-PBE0": -0.05, "PBEsol": -0.03}, {"member": "Σ9 (221)[1-10] symmetric tilt boundary", "r²SCAN": -0.46, "HSE06": -0.48, "DD-PBE0": -0.43, "PBEsol": -0.34}, {"member": "Σ5 (310)[001] symmetric tilt boundary", "r²SCAN": -1.07, "HSE06": -1.12, "DD-PBE0": -1.03, "PBEsol": -0.89}, {"member": "Σ5 (210)[001] symmetric tilt boundary", "r²SCAN": -0.9, "HSE06": -0.91, "DD-PBE0": -0.85, "PBEsol": -0.72}, {"member": "Σ3 (112)[1-10] symmetric tilt boundary", "r²SCAN": -0.72, "HSE06": -0.76, "DD-PBE0": -0.69, "PBEsol": -0.55}], "agreement": {"margin": 0.05, "all methods": {"on_each_member's_sign": {"agree": 4, "disagree": 0, "too_close_to_tell": 1}, "on_each_pair's_order": {"agree": 10, "disagree": 0}}, "HSE06 against r²SCAN": {"on_each_member's_sign": {"agree": 4, "disagree": 0, "too_close_to_tell": 1}, "on_each_pair's_order": {"agree": 10, "disagree": 0}, "mean_difference": -0.028, "mean_absolute_difference_as_percent_of_the_mean_size": 4.4, "mean_absolute_difference_in_changes_between_members_as_percent_of_their_mean_size": 4.0}, "DD-PBE0 against r²SCAN": {"on_each_member's_sign": {"agree": 4, "disagree": 0, "too_close_to_tell": 1}, "on_each_pair's_order": {"agree": 10, "disagree": 0}, "mean_difference": 0.03, "mean_absolute_difference_as_percent_of_the_mean_size": 4.7, "mean_absolute_difference_in_changes_between_members_as_percent_of_their_mean_size": 4.4}, "PBEsol against r²SCAN": {"on_each_member's_sign": {"agree": 4, "disagree": 0, "too_close_to_tell": 1}, "on_each_pair's_order": {"agree": 10, "disagree": 0}, "mean_difference": 0.134, "mean_absolute_difference_as_percent_of_the_mean_size": 20.9, "mean_absolute_difference_in_changes_between_members_as_percent_of_their_mean_size": 15.3}}}, {"quantity": "migration barrier in the easiest direction less the perfect crystal's, in eV", "methods_and_checks": ["r²SCAN forms and saddles in the DFT code, from a learned potential's search, with the other methods as single points on those structures, scaled to their own lattices. They're at 0 K, with one defect in a small periodic cell. Each migration barrier counts from the lowest state in its own cell, so a boundary that binds the mover can have a higher one than the crystal and still carry more. A migration barrier leaves out the cost of forming the defect. A charged cell has no correction for its images. DD-PBE0 is a dielectric-dependent hybrid, whose share of exact exchange, 0.085, is one over r²SCAN's electronic permittivity of the host. Too few measurements could be compared to pass or fail our migration barriers in semiconductors. The mean error of r²SCAN was 1.39 eV for 5 activation energies of guests in polycrystalline Si, two of them of one guest (51% of their size, with 4 of ours too low). A dopant's measured one includes the cost of forming the defect that carries it, which a migration barrier doesn't. Counted instead from the dopant on its site, as we did only afterwards, As's two values are 30 and 33% too low."], "members": [{"member": "Σ3 (111)[1-10] symmetric tilt boundary", "r²SCAN": 0.15, "HSE06": 0.15, "DD-PBE0": 0.13, "PBEsol": 0.05}, {"member": "Σ9 (221)[1-10] symmetric tilt boundary", "r²SCAN": 0.38, "HSE06": 0.39, "DD-PBE0": 0.35, "PBEsol": 0.3}, {"member": "Σ5 (310)[001] symmetric tilt boundary", "r²SCAN": 0.9, "HSE06": 0.92, "DD-PBE0": 0.86, "PBEsol": 0.76}, {"member": "Σ5 (210)[001] symmetric tilt boundary", "r²SCAN": 0.98, "HSE06": 0.99, "DD-PBE0": 0.93, "PBEsol": 0.81}, {"member": "Σ3 (112)[1-10] symmetric tilt boundary", "r²SCAN": 0.51, "HSE06": 0.53, "DD-PBE0": 0.49, "PBEsol": 0.4}], "agreement": {"margin": 0.05, "all methods": {"on_each_member's_sign": {"agree": 4, "disagree": 0, "too_close_to_tell": 1}, "on_each_pair's_order": {"agree": 9, "disagree": 0, "too_close_to_tell": 1}}, "HSE06 against r²SCAN": {"on_each_member's_sign": {"agree": 5, "disagree": 0}, "on_each_pair's_order": {"agree": 10, "disagree": 0}, "mean_difference": 0.012, "mean_absolute_difference_as_percent_of_the_mean_size": 2.1, "mean_absolute_difference_in_changes_between_members_as_percent_of_their_mean_size": 2.3}, "DD-PBE0 against r²SCAN": {"on_each_member's_sign": {"agree": 5, "disagree": 0}, "on_each_pair's_order": {"agree": 10, "disagree": 0}, "mean_difference": -0.032, "mean_absolute_difference_as_percent_of_the_mean_size": 5.5, "mean_absolute_difference_in_changes_between_members_as_percent_of_their_mean_size": 3.7}, "PBEsol against r²SCAN": {"on_each_member's_sign": {"agree": 4, "disagree": 0, "too_close_to_tell": 1}, "on_each_pair's_order": {"agree": 9, "disagree": 0, "too_close_to_tell": 1}, "mean_difference": -0.12, "mean_absolute_difference_as_percent_of_the_mean_size": 20.5, "mean_absolute_difference_in_changes_between_members_as_percent_of_their_mean_size": 10.1}}}, {"quantity": "activation energy of that mover's dilute flux in the easiest direction less the perfect crystal's, in eV (with the segregation energy counted)", "methods_and_checks": ["r²SCAN forms and saddles in the DFT code, from a learned potential's search, with the other methods as single points on those structures, scaled to their own lattices. They're at 0 K, with one defect in a small periodic cell. Each migration barrier counts from the lowest state in its own cell, so a boundary that binds the mover can have a higher one than the crystal and still carry more. A migration barrier leaves out the cost of forming the defect. A charged cell has no correction for its images. DD-PBE0 is a dielectric-dependent hybrid, whose share of exact exchange, 0.085, is one over r²SCAN's electronic permittivity of the host. Too few measurements could be compared to pass or fail our migration barriers in semiconductors. The mean error of r²SCAN was 1.39 eV for 5 activation energies of guests in polycrystalline Si, two of them of one guest (51% of their size, with 4 of ours too low). A dopant's measured one includes the cost of forming the defect that carries it, which a migration barrier doesn't. Counted instead from the dopant on its site, as we did only afterwards, As's two values are 30 and 33% too low."], "members": [{"member": "Σ3 (111)[1-10] symmetric tilt boundary", "r²SCAN": 0.09, "HSE06": 0.08, "DD-PBE0": 0.08, "PBEsol": 0.03}, {"member": "Σ9 (221)[1-10] symmetric tilt boundary", "r²SCAN": -0.08, "HSE06": -0.09, "DD-PBE0": -0.08, "PBEsol": -0.04}, {"member": "Σ5 (310)[001] symmetric tilt boundary", "r²SCAN": -0.17, "HSE06": -0.19, "DD-PBE0": -0.17, "PBEsol": -0.13}, {"member": "Σ5 (210)[001] symmetric tilt boundary", "r²SCAN": 0.08, "HSE06": 0.08, "DD-PBE0": 0.08, "PBEsol": 0.09}, {"member": "Σ3 (112)[1-10] symmetric tilt boundary", "r²SCAN": -0.21, "HSE06": -0.22, "DD-PBE0": -0.2, "PBEsol": -0.15}], "agreement": {"margin": 0.05, "all methods": {"on_each_member's_sign": {"agree": 3, "disagree": 0, "too_close_to_tell": 2}, "on_each_pair's_order": {"agree": 8, "disagree": 0, "too_close_to_tell": 2}}, "HSE06 against r²SCAN": {"on_each_member's_sign": {"agree": 5, "disagree": 0}, "on_each_pair's_order": {"agree": 8, "disagree": 0, "too_close_to_tell": 2}, "mean_difference": -0.01, "mean_absolute_difference_as_percent_of_the_mean_size": 7.9, "mean_absolute_difference_in_changes_between_members_as_percent_of_their_mean_size": 4.7}, "DD-PBE0 against r²SCAN": {"on_each_member's_sign": {"agree": 5, "disagree": 0}, "on_each_pair's_order": {"agree": 8, "disagree": 0, "too_close_to_tell": 2}, "mean_difference": 0.0, "mean_absolute_difference_as_percent_of_the_mean_size": 3.2, "mean_absolute_difference_in_changes_between_members_as_percent_of_their_mean_size": 4.7}, "PBEsol against r²SCAN": {"on_each_member's_sign": {"agree": 3, "disagree": 0, "too_close_to_tell": 2}, "on_each_pair's_order": {"agree": 8, "disagree": 0, "too_close_to_tell": 2}, "mean_difference": 0.018, "mean_absolute_difference_as_percent_of_the_mean_size": 33.3, "mean_absolute_difference_in_changes_between_members_as_percent_of_their_mean_size": 31.8}}}]}